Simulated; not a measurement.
{"what": "One Ar atom of 35 eV hits bare Si(100), with buckled dimers (p(2×2)), after adding 10.2 Cl per nm², along the normal, as an ion from a plasma would", "aimed_at": "a point 0.1 Å from the middle of the widest gap between the top atoms", "series": "Other records change one of the energy, the projectile, the angle, the aim and the surface.", "method": "Born–Oppenheimer dynamics on r²SCAN forces from plane-wave PAW DFT in VASP, at a cutoff of 400 eV, with the PAW files Si_GW, H_GW, Cl_h and Ar_GW, the Γ point, Gaussian smearing of 0.08 eV and no dipole correction. Our script moved the atoms by velocity Verlet, with a varying time step. The slab was relaxed in r²SCAN, to forces of 0.03 eV/Å, and starts at rest, with no thermal or zero-point motion. The Ar arrives as a neutral atom with 35 eV far from the surface, and stands for an ion that has been neutralised on its way in. The atoms at the slab's back are on weak springs, with friction and a mass of at least 16 daltons, so that they take up the shock as a deep solid would. Atoms over 6.1 Å to the side of the first contact have a weaker friction, which takes up what would have spread sideways, unless the projectile has touched them or they're off their sites. Spin-polarised states are tried as atoms come loose. They're also tried every 70 steps while a bond is broken. From 185 fs on, up to 32 more trials come every four steps while a recoil of B, C, N, O, S, Se, Mo or W that has been torn from its bonds has no moment, or has come back with a high spin (when a lower one is tried), and up to 20 of them every ten steps while a bond is broken and there's no spin. A torn recoil counts as loose. If a trial's state is lower, and the atom or group that gains the moment is loose, that gets the difference back as motion, having been pulled back by too high a state. Otherwise the difference is lost. Whatever comes clear of the slab is taken out of the cell, and its energy is corrected for the rest of its way by calculating it and the slab apart. The run ends 60 fs after the last atom had 1 eV or was on its way out, or at a limit of time or steps. It goes on for up to 510 fs after the hardest collision while a halogen, or a projectile heavier than He, is driven in and most of the energy is potential, since it may then rebound. If a bond has changed, an atom other than H is over 2 Å from its place, or the slab has gained or lost an atom, it's then relaxed with its back held, which is a sudden quench.", "surface": "The slab was cut from the bulk crystal, with 7 atomic layers and an H-capped back. The lowest 2 layers and their H are held. The p(2×2) buckling stands in for the real face's closely related c(4×2). The modified layer is the lowest of 11,095 structures that a search on learned potentials tried, of which r²SCAN+rVV10 in our DFT code relaxed and ranked the best. It needn't be the form that a plasma leaves. For this impact it was repeated sideways, to 2 times the area and thickened by 2.7 Å of its crystal. The cell is Si₁₄₄Cl₂₄H₃₂, over 236 Å², and 15.7 Å thick. Here only 64 atoms count as its back, and the rest are free. Before the impact, as judged by distance, 24 of the cell's 24 Cl atoms are already bonded to the host (as 14 SiCl, 2 SiCl₂ and 2 SiCl₃).", "known_errors": "This is one trajectory, and no yield or mean. The first collision changes smoothly with the aim and the energy, but what leaves and what damage stays can change wholly with a shift of a few tenths of an Å, as a real surface's vibrations would bring. The surface is undamaged, where one under a plasma is soon disordered. The electrons stay in their ground state, so an ion's neutralisation energy and any heating of the electrons are left out. Along the part of its path that lies no more than 1 Å outside the slab, Lindhard and Scharff's formula puts the projectile's loss to them at 1.0 eV (3% of its energy), which is only a rough guide for so slow an atom. The usual cells' sizes and frictions were tested with the learned potential NEP89 and a ZBL repulsion, on 780 impacts of Ar at 25 to 75 eV on 13 surfaces, against cells of about 800 to 1,500 atoms, which for the amorphous ones were wider but no deeper. The projectile's fate was the same in 97%, and the energy that it kept differed by a mean 0.4% of the impact's. Where either cell lost an atom off its top, both lost as many in about 70%. The counts of broken bonds differed by 28% of their mean. This sort of impact hasn't been checked against measurements.", "depths": "Depths count down from the host's top, which is the highest atom of its own elements in the slab at rest, outside any loose molecule, and are negative above that. Bonds are judged by distance.", "first_atoms_near_the_line_of_flight_in_r²SCAN": [{"atom": "Cl", "depth_Å": 1.09, "off_the_line_by_Å": 0.29, "bonded_to": "1 Si", "its_shortest_bond_Å": 2.06, "Bader_charge_e": -0.73}, {"atom": "Si", "depth_Å": 2.99, "off_the_line_by_Å": 0.6, "bonded_to": "3 Si and 1 Cl", "its_shortest_bond_Å": 2.06, "Bader_charge_e": 0.73}, {"atom": "Si", "depth_Å": 4.34, "off_the_line_by_Å": 1.39, "bonded_to": "3 Si and 1 Cl", "its_shortest_bond_Å": 2.06, "Bader_charge_e": 0.54}, {"atom": "Si", "depth_Å": 6.97, "off_the_line_by_Å": 1.58, "bonded_to": "4 Si", "its_shortest_bond_Å": 2.34}], "outcome_in_r²SCAN": "The Ar is reflected, and keeps 0.51 eV (1.5% of its energy). Nothing else leaves within 371 fs. Once relaxed, atoms of the slab that have moved by over 1 Å: 3 Si and 1 Cl (the deepest began 9.6 Å beneath the host's top). The furthest move is 8.98 Å. Bonds between its remaining atoms that are broken: 3 Si–Si and 1 Si–Cl. New ones: 2 Si–Cl and 2 Si–Si (2.20 to 2.51 Å).", "the_trajectory_in_r²SCAN": {"fs": 371, "steps": 170, "the_projectile's_greatest_depth_Å": 0.18, "its_closest_approaches_Å": {"Cl": 1.48, "Si": 3.07}, "falls_to_a_lower_electronic_state": ["0.10 eV at 188 fs"], "what_came_clear": [{"what": "Ar", "through": "the top", "clear_after_fs": 284, "kinetic_energy_far_away_eV": 0.51, "degrees_from_the_normal": 35, "turned_by_degrees": 145, "cost_of_the_rest_of_its_way_when_taken_out_eV": 0.02}], "greatest_kinetic_energy_of_one_of_the_slab's_atoms_eV": {"Si": {"in_the_trajectory": 7.85, "from_a_head-on_collision_of_two_free_atoms": 33.94}, "Cl": {"in_the_trajectory": 21.45, "from_a_head-on_collision_of_two_free_atoms": 34.88}}, "where_the_energy_is_at_the_end_eV": {"the_motion_of_all_that_left": 0.51, "the_motion_of_all_that_stayed": 9.97, "potential_energy": 15.39, "taken_up_by_friction": 8.95, "lost_in_changes_of_electronic_state": 0.1, "lost_by_the_total's_error": 0.07}, "some_steps": {"columns": ["fs", "the projectile's depth, Å", "its kinetic energy, eV", "its nearest atom, Å", "the slab's kinetic energy, eV", "the potential energy, eV"], "rows": [[1.0, -2.55, 35.01, "Cl 3.66", 0.0, -0.01], [6.0, -1.9, 34.92, "Cl 3.01", 0.0, 0.08], [11.0, -1.25, 33.82, "Cl 2.37", 0.01, 1.16], [16.3, -0.61, 26.68, "Cl 1.77", 0.52, 7.73], [21.5, -0.12, 9.92, "Cl 1.48", 6.99, 18.14], [24.8, 0.05, 3.28, "Cl 1.59", 16.22, 15.39], [45.7, 0.17, 1.83, "Cl 3.01", 28.41, 4.65], [68.7, 0.16, 1.02, "Cl 2.56", 18.91, 14.99], [104.6, -0.11, 0.55, "Cl 3.06", 12.67, 21.57], [142.7, -0.54, 0.53, "Cl 3.21", 11.88, 21.13], [220.7, -1.54, 0.54, "Cl 3.68", 11.65, 19.18], [259.5, -2.06, 0.53, "Cl 3.98", 12.39, 17.31], [301.5, null, null, null, 11.68, 16.3], [343.5, null, null, null, 10.26, 16.2]]}}, "the_hardest_collision": {"about": "The step with the greatest force on the projectile, before anything had left. Its potential energy counts from the slab at rest and the projectile far away, and is a single point in each method on r²SCAN's structures. ", "fs": 21.5, "depth_Å": -0.12, "nearest_atom": "Cl", "distance_Å": 1.48, "r²SCAN_force_eV_per_Å": 48.3, "the_projectile's_kinetic_energy_eV": 9.92, "potential_energy_eV": {"r²SCAN": 18.14, "r²SCAN+rVV10": 18.01, "PBEsol": 17.2, "RPBE": 18.18}, "the_methods'_spread": "0.98 eV, which is 3% of the impact's energy"}, "afterwards": {"about": "The slab was relaxed in r²SCAN to forces of 0.05 eV/Å, which can leave a few tenths of an eV of strain. The lasting energy is that of this slab, and of each atom or group that was taken out, relaxed and at rest, over the untouched slab's and the free projectile's. The other methods' are single points on r²SCAN's structures. One k-point couples the damage to its periodic images, so each method's value includes +0.47 eV, by which a shifted 2×2 mesh changes r²SCAN's on the same structures.", "lasting_energy_eV (negative is downhill)": {"r²SCAN": 5.83, "r²SCAN+rVV10": 5.71, "PBEsol": 4.82, "RPBE": 5.65}, "methods_on_its_sign": "they agree", "starting_places_with_no_like_atom_within_1_Å": "3 Si and 1 Cl", "the_furthest_moves_of_over_1_Å": ["Cl from 0.22 -0.19 -1.09 to 5.72 -4.04 -7.05", "Si from -4.96 5.37 -8.30 to -4.65 4.48 -9.13", "Si from 4.54 -4.07 -7.01 to 3.64 -4.60 -7.45", "Si from -6.30 4.00 -9.64 to -6.91 4.57 -9.03"]}, "starting_structure": {"about": "36 atoms at and beneath the first contact, relaxed in r²SCAN. All places are in Cartesian Å, with x and y from the aim, and z from the host's top. The line of flight crosses x = y = 0 at z = 0.00.", "cell": [[10.872, 10.872, 0.0], [-10.872, 10.872, 0.0], [0.0, 0.0, 29.7]], "r²SCAN_gap_on_these_k-points_eV": 1.4, "atoms": ["Cl 3.01 -5.41 1.03", "Cl 3.01 5.46 1.03", "Cl -5.36 3.33 0.64", "Cl 5.51 3.33 0.64", "Cl 1.83 2.76 -0.66", "Cl -2.26 2.71 -1.07", "Cl 2.83 -2.52 -1.08", "Cl 0.22 -0.19 -1.09", "Cl -4.03 -0.98 -1.21", "Cl -0.10 -5.01 -1.24", "Cl -0.10 5.86 -1.24", "Cl 4.55 1.17 -1.95", "Cl -6.32 1.17 -1.95", "Si 4.13 5.09 -2.31", "Cl -3.67 -4.63 -2.42", "Si 2.27 3.55 -2.52", "Si -5.00 -0.16 -2.82", "Si 5.87 -0.16 -2.82", "Si 3.42 -3.45 -2.83", "Si 0.05 0.60 -2.99", "Si -1.79 2.15 -3.00", "Cl -1.68 -2.45 -3.03", "Si 0.57 5.09 -3.03", "Si 0.57 -5.78 -3.03", "Si 1.89 1.63 -4.05", "Si 4.54 -1.66 -4.06", "Si -3.58 1.18 -4.17", "Si 1.75 -4.18 -4.27", "Si -0.98 3.94 -4.30", "Si -0.72 -1.19 -4.34", "Si 3.21 -0.02 -5.31", "Si 0.53 -2.70 -5.61", "Si 0.50 2.70 -5.64", "Si -2.26 -0.06 -5.67", "Si 1.92 -1.32 -6.88", "Si -0.86 1.32 -6.97"]}, "run_times": ["r²SCAN relaxation in VASP (200 atoms): 1,520 s on 32 vCPUs (AMD EPYC).", "single points of a free atom or molecule in VASP, in several spin states (r²SCAN) (1 atoms): 32 s on 16 vCPUs (AMD EPYC).", "a leg of a r²SCAN trajectory in VASP, 6 runs (201 atoms): 1,720 to 8,393 s each on 32 vCPUs (AMD EPYC, Intel Xeon).", "r²SCAN relaxation in VASP, after an impact (200 atoms): 2,395 s on 32 vCPUs (Intel Xeon).", "single points in VASP (r²SCAN, r²SCAN+rVV10, PBEsol, RPBE), 3 runs (200 to 201 atoms): 437 to 760 s each on 32 vCPUs (AMD EPYC, Intel Xeon).", "single points of a free atom or molecule in VASP, in several spin states (r²SCAN, r²SCAN+rVV10, PBEsol, RPBE) (1 atoms): 54 s on 16 vCPUs (AMD EPYC).", "single point in VASP (r²SCAN), 2 runs (200 atoms): 723 to 829 s each on 32 vCPUs (AMD EPYC, Intel Xeon).", "r²SCAN single point in VASP, with Bader's charges by critic2 (200 atoms): 354 s on 32 vCPUs (Intel Xeon)."]}